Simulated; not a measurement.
{"formula": "FrTcO4", "space_group": "I4_1/amd", "property": "Bader charges", "method": {"name": "r²SCAN, with Bader's analysis of the density", "program": "our DFT code", "known_error": "In our tests on over 100 crystals, our DFT code's and VASP's mean charges of an element differed by 0.01 e in the median, and by about 0.3 e at most, in perchlorates, where our DFT code's match a calculation with all the electrons."}, "notes": ["A Bader charge is not an oxidation state: in a salt it's usually smaller, and in an alloy it also counts how the atoms share the space.", "Our own script averages the atoms' charges, and gives any maximum of the density on a bond between two like atoms of a non-metal or metalloid to those atoms.", "The values leave out spin–orbit coupling.", "The remaining notes are on the crystal's structure and ground state.", "Nearly all the compounds of Fr from which the hull is built are copies of like elements' compounds, so a missing competing phase is likelier than usual.", "The gap in r²SCAN is typically 20 to 30% too narrow, by our tests."], "structure": {"origin_choice": 2, "cell": {"a": 5.918, "c": 15.098}, "sites": [["Fr", "4a", 0, 0.75, 0.125], ["Tc", "4b", 0, 0.25, 0.375], ["O", "16h", 0, 0.0122, 0.3102]], "relaxed_in": "r²SCAN", "starting_structure": "a guess, made by putting other elements into another crystal's structure, with its cell estimated from like compounds, by learned potentials and a fit to DFT's volumes"}, "values": {"mean_charges_e": {"Fr": 0.95, "Tc": 2.58, "O": -0.88}, "mean_basin_volumes_Å3": {"Fr": 40.1, "Tc": 11.8, "O": 19.6}}, "ground_state": {"method": "r²SCAN", "program": "our DFT code", "energy_above_hull_meV_per_atom": 0, "magnetic_order": "none"}, "notes_on_the_results": {"notes": ["The remaining notes are on the crystal's structure and ground state.", "The crystal's relaxation began in space group I4_1/a with 12 atoms in the primitive cell, and ended within 0.03 Å of the higher symmetry of space group I4_1/amd."]}, "run_times": {"this_property": ["Our DFT code, r²SCAN single point with Bader charges (12 atoms, 147 k-points): 33 s on 4 vCPUs (Intel Xeon)."]}}